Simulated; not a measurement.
{"material": "amorphous Si₈₈Sr₁₂ oxide", "family": "silicate, aluminate and oxynitride glasses", "design": {"Al": 0, "Mg": 0, "Sr": 12, "La": 0, "Y": 0, "Sc": 0, "Ta": 0, "Ti": 0, "nitrogen": 0}, "nominal_atomic_percent": {"Si": 30.56, "Sr": 4.17, "O": 65.28}, "method": "One small cell of this glass, which a learned potential quenched from the melt. r²SCAN in the DFT code relaxed the atoms without spin, in a cell whose volume the potential had set, and HSE06 was run on the result. A gap lies between a cell's highest filled and lowest empty levels at Γ, so tail and defect states count. The formation energy is from the elements' crystals and O₂ and N₂ molecules, with no correction. The quench is many orders of magnitude faster than any real melt's, and the glass has no hydrogen or pores, so a deposited film may be denser or lighter. This composition may crystallise or unmix when it is really melted.", "check_against_measurements": "None of these values has been checked against measurements.", "atoms_in_the_cell": {"O": 53, "Si": 25, "Sr": 3}, "shows_crystalline_order": false, "formation_energy_ev_per_atom": -2.946, "r2scan_gap_ev": 4.447, "hse06_gap_ev": 5.535, "relaxation": {"converged": true, "steps": 11, "energy_change_ev": -0.135, "largest_force_left_ev_per_angstrom": 0.037}, "structure_from_the_learned_potential": {"cubic_cell_side_angstrom": 10.713, "positions_angstrom": {"O": [[2.448, 9.8, 0.865], [5.222, 4.711, 10.336], [7.917, 0.821, 2.061], [0.014, 8.051, 9.725], [5.304, 2.152, 10.162], [9.28, 5.938, 7.519], [1.233, 10.241, 9.221], [8.532, 1.247, 9.224], [2.486, 2.45, 7.332], [3.401, 4.794, 8.301], [3.595, 1.97, 4.352], [4.878, 0.039, 1.129], [10.588, 7.012, 4.385], [6.094, 1.563, 3.787], [9.95, 10.425, 3.282], [10.463, 4.472, 3.458], [6.35, 10.542, 9.742], [8.307, 7.562, 0.205], [3.49, 10.259, 3.256], [6.829, 6.547, 5.981], [9.244, 4.045, 5.776], [7.937, 8.818, 2.502], [9.534, 9.829, 0.716], [4.696, 6.927, 9.029], [6.454, 3.06, 1.571], [9.472, 3.412, 8.197], [6.433, 6.644, 1.888], [4.334, 8.204, 1.797], [2.481, 8.143, 8.376], [1.439, 1.315, 2.778], [8.565, 9.336, 9.013], [1.366, 3.701, 9.405], [4.236, 7.241, 6.443], [5.003, 6.975, 4.035], [1.099, 6.246, 2.067], [5.628, 3.168, 5.871], [8.197, 3.124, 3.465], [4.919, 0.576, 5.996], [2.806, 5.943, 10.618], [1.769, 3.908, 1.219], [1.495, 0.229, 4.852], [7.139, 10.605, 7.275], [4.749, 9.366, 7.728], [9.082, 6.359, 2.331], [1.613, 1.524, 0.159], [7.552, 3.571, 9.927], [0.925, 4.605, 7.069], [3.631, 0.303, 9.591], [0.326, 8.994, 7.13], [10.069, 2.898, 0.065], [6.059, 8.958, 5.473], [10.254, 2.019, 4.544], [3.773, 5.652, 2.194]], "Si": [[2.184, 0.127, 10.367], [6.129, 3.415, 0.028], [4.895, 6.826, 2.449], [1.015, 3.014, 0.081], [5.109, 1.949, 5.04], [2.341, 5.442, 1.394], [8.959, 2.778, 9.581], [8.803, 10.166, 2.14], [2.091, 3.826, 7.963], [0.942, 8.735, 8.553], [4.009, 5.549, 9.607], [10.523, 6.092, 3.112], [3.804, 9.705, 1.771], [5.757, 10.055, 6.613], [10.019, 4.588, 7.165], [7.671, 10.659, 8.823], [5.066, 0.58, 10.329], [7.161, 2.128, 2.724], [7.917, 7.319, 1.775], [9.319, 8.659, 10.289], [4.015, 7.891, 7.908], [9.546, 3.459, 4.289], [0.281, 0.795, 3.845], [5.573, 7.363, 5.472], [2.656, 0.819, 3.772]], "Sr": [[2.504, 0.228, 7.087], [6.936, 4.553, 7.198], [9.217, 7.822, 6.073]]}}, "structure_relaxed_by_dft": {"cubic_cell_side_angstrom": 10.713, "positions_angstrom": {"O": [[2.468, 9.851, 0.885], [5.223, 4.685, 10.369], [7.906, 0.835, 2.076], [10.702, 8.063, 9.706], [5.421, 2.131, 10.151], [9.287, 5.897, 7.526], [1.294, 10.227, 9.221], [8.476, 1.282, 9.268], [2.474, 2.418, 7.444], [3.425, 4.772, 8.327], [3.551, 1.974, 4.369], [4.899, 0.07, 1.174], [10.501, 6.977, 4.352], [6.039, 1.519, 3.772], [9.966, 10.405, 3.207], [10.407, 4.453, 3.387], [6.375, 10.456, 9.816], [8.261, 7.606, 0.14], [3.503, 10.259, 3.275], [6.871, 6.518, 5.899], [9.303, 4.017, 5.777], [7.946, 8.812, 2.463], [9.479, 9.868, 0.651], [4.694, 6.916, 9.066], [6.449, 3.067, 1.603], [9.511, 3.389, 8.216], [6.417, 6.661, 1.861], [4.328, 8.218, 1.768], [2.465, 8.072, 8.37], [1.45, 1.304, 2.722], [8.593, 9.374, 8.932], [1.346, 3.798, 9.442], [4.298, 7.196, 6.48], [5.017, 7.085, 4.027], [1.104, 6.249, 2.086], [5.598, 3.125, 5.873], [8.127, 3.111, 3.556], [4.856, 0.539, 5.975], [2.816, 5.923, 10.65], [1.785, 3.9, 1.265], [1.464, 0.228, 4.803], [7.045, 10.696, 7.333], [4.692, 9.356, 7.743], [9.081, 6.359, 2.229], [1.66, 1.563, 0.083], [7.602, 3.628, 9.986], [0.954, 4.582, 7.066], [3.688, 0.324, 9.616], [0.348, 9.026, 7.143], [10.092, 2.872, 0.089], [6.107, 8.947, 5.57], [10.251, 2.007, 4.468], [3.781, 5.668, 2.232]], "Si": [[2.232, 0.15, 10.359], [6.174, 3.421, 0.05], [4.893, 6.855, 2.457], [1.033, 3.049, 0.091], [5.072, 1.924, 5.038], [2.343, 5.443, 1.428], [8.979, 2.799, 9.608], [8.783, 10.17, 2.098], [2.093, 3.828, 7.995], [0.953, 8.731, 8.555], [4.01, 5.533, 9.631], [10.483, 6.077, 3.078], [3.818, 9.725, 1.785], [5.709, 10.063, 6.652], [10.052, 4.569, 7.173], [7.65, 10.68, 8.846], [5.112, 0.572, 10.364], [7.132, 2.124, 2.757], [7.908, 7.323, 1.715], [9.295, 8.683, 10.233], [4.006, 7.855, 7.925], [9.534, 3.452, 4.278], [0.28, 0.793, 3.769], [5.608, 7.361, 5.488], [2.64, 0.821, 3.746]], "Sr": [[2.428, 0.225, 7.046], [6.972, 4.547, 7.103], [9.221, 7.786, 6.09]]}}, "run_times": ["a learned potential's quench at 7 K/ps in LAMMPS, 4 melts to a run, 4 runs (400 to 401 atoms): 3,763 to 4,285 s each on 4 vCPUs (AMD EPYC).", "a learned potential's quench of 6 small cells in LAMMPS (81 atoms): 284 s on 4 vCPUs (AMD EPYC).", "r²SCAN relaxation, 6 runs (80 to 81 atoms): 32 to 83 s each on 16 vCPUs (AMD EPYC, Intel Xeon).", "r²SCAN single point, 6 runs (80 to 81 atoms): 6 to 15 s each on 16 vCPUs (AMD EPYC, Intel Xeon).", "HSE06 single point, 6 runs (80 to 81 atoms): 13 to 32 s each on 16 vCPUs (AMD EPYC, Intel Xeon)."]}